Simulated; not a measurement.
{"material": "Pm-3m Ti₃AlC(110) on I-42d CdSiAs₂(101)", "family": "metals on semiconductors and insulators", "design": {"substrate": "CdSiAs2", "film": "Ti3AlC", "fit": 1}, "method": "One abrupt interface between two stoichiometric slabs in vacuum, at 0 K, with the film strained to the substrate. Indices are on the axes of each space group's standard setting. Each crystal was relaxed beforehand in r²SCAN+rVV10 in VASP. The learned potential PET-MAD ranked its faces and endings, and with D3 chose the arrangement, and but for magnetic metals and some other magnets set the film's thinning and inner displacements and each slab's far face, which DFT holds as they are. r²SCAN+rVV10 in our DFT code (PAW, 480 eV, dipole correction) relaxed up to 6 Å on each side of the interface, and the same atoms of each slab alone, for up to three pairs of endings. The values are those of the pair with the highest work of separation less the cost of its two cuts, which is the potential's less what the bare slabs gain in DFT. Band edges are those of the unstrained bulk crystals in HSE06, plus any spin–orbit shift from r²SCAN in VASP, lined up by the atoms' potentials in each slab's middle, and followed to the interface along any field there.", "check_against_measurements": {"summary": "The barriers were compared with published measurements on 249 pairs, whatever face was measured and with a pair's two barriers related by its measured gap, and were 0.45 eV off for electrons and 0.53 for holes (root mean square), with the largest misses on wide gaps. Their differences between two substrates under one metal beat predicting none, though for electrons only narrowly without the gaps of over 5 eV, but those between two metals on one substrate didn't: they were 0.44 eV off against 0.38, though 70% of those measured at 0.2 eV or more had the right sign. The works were compared with those of 62 pairs, mostly from liquid drops on ceramics or glass and then raised by 28% (the median by which the solid metals' calculated surface energies exceed their liquids' measured surface tensions), and were 0.76 J/m² too high on average, most of all on nitrides, SiC and diamond, and their differences were worse than predicting none (1.04 against 0.54 J/m²). The dipole is unchecked. Where two metals' barriers were calculated to differ by 0.65 eV or more, the measured difference was typically a third of that, so a ranking of metals is the calculation's, and may not hold in real contacts. The 25 electron barriers that were calculated at 0.6 eV or less, with 1.5 eV or more for holes, were 0.5 eV too low on average. About a fifth of the library was added after this comparison: most of its magnets, ordered alloys and semimetals, every crystal of over 24 atoms, and those with Pr, Nd or a noble gas. Eleven electron barriers with those metals, seven of them Cr's, were then 0.77 eV off, or 0.43 without Cr on BN, which was 2.2 eV too low. Three more were stopped unfinished.", "properties": {"electron barrier": {"bar": "missed, with an error in a change of substrate of 0.63 eV, against a bar of 0.40 and 1.31 for predicting no change", "least_change_taken_as_resolved": "0.65 eV"}, "hole barrier": {"bar": "missed, with an error in a change of substrate of 0.80 eV, against a bar of 0.40 and 1.71 for predicting no change", "least_change_taken_as_resolved": "0.8 eV"}}, "failed": {"a barrier's change between two metals on one substrate": "an error of 0.44 eV, against a bar of 0.40 and 0.38 for predicting no change", "work of separation": "an error in a change of 1.04 J/m², against a bar of 0.45 and 0.54 for predicting no change"}}, "known_limit": "Against measurements of liquid metals on crystals with a gap, this method's works of separation did worse than predicting no change. They are those of ideal, clean faces, and can be many times the measured ones, above all on diamond, SiC and nitrides. Our DFT code often warns that a k-mesh, which is shifted off Γ, lacks the crystal's symmetry. For 107 bulk crystals with that warning, the HSE06 gaps were within 0.1 eV of VASP's. Its effect on the slabs is untested.", "warnings": ["Nothing tests how far the two crystals would react in time, or whether this interface could be grown. Other faces, endings or oxygen contents can give very different values."], "caution": "Some of these results are doubtful; see the notes after them.", "substrate": {"formula": "CdSiAs2", "space_group": "I-42d", "lattice_lengths_A": [5.9, 5.9, 10.918], "face": "(101)", "cells_in_the_ending": 2, "outer_planes_before_relaxing": "Cd, As at 0.6 Å, Cd at 1.3 Å, As₂ at 2.2 Å", "on_the_relaxed_bare_face": "each element's outermost atom lies at a depth of 0.0 Å for As, 0.5 Å for Cd and 2.1 Å for Si", "hse06_gap_eV": 1.45, "r2scan_rvv10_gap_without_spin_orbit_coupling_eV": 1.13, "spin_orbit_coupling_included": true, "bare_ionisation_energy_eV": 5.1, "bare_electron_affinity_eV": 3.65}, "film": {"formula": "Ti3AlC", "space_group": "Pm-3m", "lattice_lengths_A": [4.163, 4.163, 4.163], "face": "(110)", "cells_in_the_ending": 1, "outer_planes_before_relaxing": "Ti₂, TiAlC at 1.5 Å, Ti₂ at 2.9 Å", "on_the_relaxed_bare_face": "each element's outermost atom lies at a depth of 0.0 Å for Ti, 1.3 Å for Al and 1.3 Å for C", "note": "The lattice lengths are the unstrained crystal's, and the bare levels the strained film's.", "bare_work_function_eV": 3.31}, "fit": "3 cells of Ti₃AlC(110) on 2 of CdSiAs₂(101), with [1-10] along [010], in 73.2 Å² and 140 atoms; the film is strained by +0.2% and −0.6% in the plane and +0.3% along its normal", "values": {"electron_barrier_eV": 0.79, "hole_barrier_eV": 0.66, "work_of_separation_J_per_m2": 3.0, "shortest_distance_across_A": 2.51, "interface_dipole_eV": -1.13}, "standard_errors": {}, "definitions": {"electron_barrier_eV": "The substrate's conduction edge less the Fermi level.", "hole_barrier_eV": "The Fermi level less the substrate's valence edge.", "work_of_separation_J_per_m2": "The energy to part the interface into two relaxed slabs, with the film still strained.", "shortest_distance_across_A": "The shortest distance between an atom of the substrate and one of the film.", "interface_dipole_eV": "How far joining raises the film's levels against the substrate's, from where a common vacuum level puts them."}, "search": ["the learned potential PET-MAD, with D3's dispersion, relaxed 32 placings of 3 pairs of endings, and has a work of separation of 3.23 J/m² for this one", "CdSiAs₂(101) is made neutral by a partly filled outer plane, and ends, before relaxing and in 2 cells of its face, in Cd, As at 0.6 Å, Cd at 1.3 Å, As₂ at 2.2 Å", "Ti₃AlC ends, before relaxing and in one cell of its face, in Ti₂, TiAlC at 1.5 Å, Ti₂ at 2.9 Å"], "other_endings": ["in the same DFT with Ti₃AlC ending in Ti, TiAlC at 1.5 Å, Ti₂ at 2.9 Å (the cut goes through a plane of Ti₂, and leaves it partly filled, with Ti), which ranks 0.95 J/m² behind: electron barrier 0.65 eV, hole barrier 0.80 eV, dipole −1.49 eV and work of separation 1.98 J/m², with a bare work function of 2.81 eV for Ti₃AlC and C–Cd nearest across (its joined cell's furthest atom, of As, moved 0.96 Å)"], "bonding": "shortest distance across 2.51 Å (Ti–As, the film's atom first); contacts within 1.17 times their covalent radii and 0.7 Å of both atoms' shortest: Ti–As 20.5 per nm² at 2.51–2.90 Å, Ti–Si 6.8 per nm² at 2.61–2.74 Å, Al–As 1.4 per nm² at 2.73 Å, Ti–Cd 12.3 per nm² at 2.74–2.98 Å, Al–Cd 1.4 per nm² at 2.87 Å", "structure": {"cell_A": [[5.9, 0.0, 0.0], [0.0, 12.41, 0.0], [0.0, 0.0, 50.4]], "symbols": "Cd As Cd As As Si Si As As Si Si As As Cd Cd As As Cd Cd As As Si Si As As Si Si As As Cd Cd As As Cd Cd As As Si Si As As Si Si As As Cd Cd As As Cd Cd As As Si Si As As Si Si As As Cd Cd As As Cd Cd As As Si Si As As Si Si As As Cd As Cd Ti Al C Ti Ti Ti Al C Ti Ti Ti Al C Ti Ti Ti Al C Ti Ti Ti Al C Ti Ti Ti Al C Ti Ti Ti Al C Ti Ti Ti Al C Ti Ti Ti Al C Ti Ti Ti Al C Ti Ti Ti Al C Ti Ti Ti Al C Ti Ti", "substrate_atoms": 80, "positions_from_the_learned_potential_A": [[2.83, 5.12, 7.35], [0.9, 6.64, 6.87], [2.5, 8.33, 8.15], [1.25, 10.63, 8.44], [4.67, 3.94, 8.59], [2.62, 12.16, 9.52], [0.03, 5.95, 8.94], [4.63, 7.86, 9.64], [1.67, 1.82, 9.36], [5.86, 9.78, 10.24], [3.01, 3.57, 10.28], [4.48, 11.65, 10.76], [1.49, 5.36, 10.74], [0.1, 1.31, 11.49], [2.93, 7.39, 11.6], [1.22, 9.31, 12.2], [4.2, 3.09, 12.24], [2.95, 11.2, 12.86], [0.0, 4.99, 12.86], [1.48, 0.8, 13.72], [4.42, 7.01, 13.72], [2.95, 2.59, 14.16], [0.0, 8.8, 14.16], [4.66, 10.7, 14.81], [1.71, 4.5, 14.81], [0.0, 0.19, 15.46], [2.95, 6.4, 15.46], [4.42, 1.98, 15.9], [1.48, 8.19, 15.9], [0.0, 4.0, 16.76], [2.95, 10.2, 16.76], [1.24, 12.1, 17.4], [4.19, 5.9, 17.4], [2.95, 1.59, 18.05], [0.0, 7.8, 18.05], [1.48, 3.61, 18.91], [4.42, 9.81, 18.91], [2.95, 5.4, 19.35], [0.0, 11.6, 19.35], [4.66, 1.09, 20.0], [1.71, 7.3, 20.0], [0.0, 3.0, 20.65], [2.95, 9.2, 20.65], [4.42, 4.79, 21.09], [1.48, 10.99, 21.09], [0.0, 6.8, 21.95], [2.95, 0.6, 21.95], [1.24, 2.5, 22.59], [4.19, 8.7, 22.59], [2.95, 4.4, 23.24], [0.0, 10.6, 23.24], [1.48, 6.41, 24.1], [4.42, 0.21, 24.1], [2.95, 8.2, 24.54], [0.0, 2.0, 24.54], [4.66, 3.9, 25.19], [1.71, 10.1, 25.19], [0.0, 5.8, 25.84], [2.95, 12.01, 25.84], [4.42, 7.59, 26.28], [1.48, 1.38, 26.28], [0.0, 9.61, 27.14], [2.95, 3.4, 27.14], [1.27, 5.36, 27.78], [4.16, 11.41, 27.79], [2.74, 7.41, 28.43], [5.76, 0.96, 28.33], [1.12, 9.27, 29.52], [4.62, 3.17, 29.18], [2.88, 10.75, 29.7], [5.79, 5.17, 29.7], [4.61, 7.13, 30.23], [1.9, 0.44, 29.92], [0.64, 9.65, 31.98], [2.89, 2.58, 30.66], [3.8, 9.78, 31.83], [0.8, 5.37, 32.02], [0.56, 1.4, 31.86], [3.9, 1.26, 32.29], [3.49, 5.3, 31.69], [0.64, 9.62, 43.53], [3.59, 9.62, 43.19], [0.64, 11.69, 43.35], [5.03, 11.68, 42.01], [2.15, 11.68, 42.01], [3.59, 9.62, 40.4], [0.64, 9.62, 40.5], [3.59, 11.69, 40.48], [2.12, 11.68, 39.01], [5.07, 11.68, 39.01], [0.63, 9.6, 37.54], [3.58, 9.59, 37.52], [0.63, 11.68, 37.55], [5.03, 11.65, 36.11], [2.06, 11.65, 36.05], [3.6, 9.61, 34.62], [0.66, 9.6, 34.63], [3.57, 11.67, 34.64], [2.22, 11.64, 33.01], [5.14, 11.58, 33.24], [0.64, 1.35, 43.53], [3.59, 1.34, 43.19], [0.64, 3.42, 43.35], [5.03, 3.41, 42.01], [2.15, 3.41, 42.01], [3.59, 1.34, 40.4], [0.64, 1.35, 40.5], [3.59, 3.41, 40.48], [2.12, 3.41, 39.01], [5.07, 3.41, 39.01], [0.63, 1.34, 37.56], [3.58, 1.34, 37.58], [0.64, 3.42, 37.56], [5.04, 3.45, 36.13], [2.06, 3.44, 36.05], [3.6, 1.35, 34.81], [0.67, 1.33, 34.68], [3.6, 3.43, 34.67], [2.21, 3.32, 33.12], [5.16, 3.48, 33.29], [0.64, 5.48, 43.53], [3.59, 5.48, 43.19], [0.64, 7.55, 43.35], [5.03, 7.55, 42.01], [2.15, 7.55, 42.01], [3.59, 5.48, 40.4], [0.64, 5.48, 40.5], [3.59, 7.55, 40.48], [2.12, 7.55, 39.01], [5.07, 7.55, 39.01], [0.63, 5.49, 37.57], [3.58, 5.51, 37.53], [0.64, 7.55, 37.51], [5.04, 7.55, 36.03], [2.1, 7.55, 35.99], [3.6, 5.5, 34.65], [0.65, 5.51, 34.69], [3.61, 7.55, 34.46], [2.16, 7.69, 32.93], [5.11, 7.55, 32.9]], "relaxed_positions_A": [[2.83, 5.12, 7.35], [0.9, 6.64, 6.87], [2.5, 8.33, 8.15], [1.25, 10.63, 8.44], [4.67, 3.94, 8.59], [2.62, 12.16, 9.52], [0.03, 5.95, 8.94], [4.63, 7.86, 9.64], [1.67, 1.82, 9.36], [5.86, 9.78, 10.24], [3.01, 3.57, 10.28], [4.48, 11.65, 10.76], [1.49, 5.36, 10.74], [0.1, 1.31, 11.49], [2.93, 7.39, 11.6], [1.22, 9.31, 12.2], [4.2, 3.09, 12.24], [2.95, 11.2, 12.86], [0.0, 4.99, 12.86], [1.48, 0.8, 13.72], [4.42, 7.01, 13.72], [2.95, 2.59, 14.16], [0.0, 8.8, 14.16], [4.66, 10.7, 14.81], [1.71, 4.5, 14.81], [0.0, 0.19, 15.46], [2.95, 6.4, 15.46], [4.42, 1.98, 15.9], [1.48, 8.19, 15.9], [0.0, 4.0, 16.76], [2.95, 10.2, 16.76], [1.24, 12.1, 17.4], [4.19, 5.9, 17.4], [2.95, 1.59, 18.05], [0.0, 7.8, 18.05], [1.48, 3.61, 18.91], [4.42, 9.81, 18.91], [2.95, 5.4, 19.35], [0.0, 11.6, 19.35], [4.66, 1.09, 20.0], [1.71, 7.3, 20.0], [0.0, 3.0, 20.65], [2.95, 9.2, 20.65], [4.42, 4.79, 21.09], [1.48, 10.99, 21.09], [0.0, 6.8, 21.95], [2.95, 0.6, 21.95], [1.24, 2.5, 22.59], [4.19, 8.7, 22.59], [2.95, 4.4, 23.24], [0.0, 10.6, 23.24], [1.48, 6.41, 24.1], [4.42, 0.21, 24.1], [2.95, 8.2, 24.54], [0.0, 2.0, 24.54], [4.66, 3.9, 25.19], [1.71, 10.1, 25.19], [0.0, 5.8, 25.84], [2.95, 12.01, 25.84], [4.42, 7.59, 26.28], [1.48, 1.38, 26.28], [0.0, 9.61, 27.14], [2.95, 3.4, 27.14], [1.26, 5.36, 27.78], [4.17, 11.4, 27.78], [2.74, 7.41, 28.42], [5.81, 0.91, 28.35], [1.11, 9.27, 29.51], [4.67, 3.14, 29.17], [2.88, 10.75, 29.68], [5.76, 5.18, 29.69], [4.6, 7.15, 30.24], [2.0, 0.48, 29.96], [0.6, 9.66, 31.93], [2.95, 2.69, 30.68], [3.87, 9.8, 31.88], [0.78, 5.38, 32.01], [0.54, 1.4, 31.85], [3.84, 1.25, 32.34], [3.48, 5.35, 31.76], [0.61, 9.64, 43.58], [3.56, 9.64, 43.24], [0.61, 11.71, 43.4], [5.0, 11.7, 42.06], [2.12, 11.7, 42.06], [3.57, 9.64, 40.45], [0.61, 9.64, 40.55], [3.56, 11.7, 40.53], [2.09, 11.7, 39.06], [5.04, 11.7, 39.06], [0.58, 9.63, 37.61], [3.54, 9.62, 37.57], [0.61, 11.7, 37.59], [4.98, 11.69, 36.18], [2.03, 11.67, 36.09], [3.61, 9.62, 34.67], [0.65, 9.6, 34.66], [3.54, 11.69, 34.66], [2.18, 11.62, 33.03], [5.12, 11.6, 33.29], [0.61, 1.37, 43.58], [3.56, 1.36, 43.24], [0.61, 3.43, 43.4], [5.0, 3.43, 42.06], [2.12, 3.43, 42.06], [3.57, 1.36, 40.45], [0.61, 1.36, 40.55], [3.56, 3.43, 40.53], [2.09, 3.43, 39.06], [5.04, 3.43, 39.06], [0.59, 1.36, 37.61], [3.54, 1.36, 37.62], [0.62, 3.43, 37.6], [4.99, 3.44, 36.19], [2.03, 3.45, 36.08], [3.55, 1.37, 34.83], [0.62, 1.35, 34.72], [3.57, 3.45, 34.66], [2.19, 3.33, 33.09], [5.13, 3.48, 33.28], [0.61, 5.5, 43.58], [3.56, 5.5, 43.24], [0.61, 7.57, 43.4], [5.0, 7.57, 42.06], [2.12, 7.56, 42.06], [3.57, 5.5, 40.45], [0.61, 5.5, 40.55], [3.56, 7.57, 40.53], [2.09, 7.57, 39.06], [5.04, 7.57, 39.06], [0.59, 5.51, 37.62], [3.55, 5.51, 37.58], [0.62, 7.57, 37.56], [4.99, 7.58, 36.1], [2.09, 7.58, 36.05], [3.6, 5.53, 34.7], [0.6, 5.53, 34.72], [3.59, 7.57, 34.48], [2.17, 7.75, 32.94], [5.12, 7.53, 32.94]], "largest_force_eV_per_A": 0.049}, "notes_on_the_results": {"warnings": ["CdSiAs₂'s bare levels, and so the dipole, are those of its partly filled plane, and may be far from a real surface's. So may the line-up, where the crystals hardly bond.", "The joined cell has rearranged, moving an atom of Cd in CdSiAs₂ by 3.4 Å, and another search could end elsewhere."]}, "run_times": ["structure search with the learned potential PET-MAD and D3 (140 atoms): 653 s on 16 vCPUs (AMD EPYC).", "r²SCAN+rVV10 potentials and edges of a bulk crystal in our DFT code (8 atoms): 9 s on 16 vCPUs (Intel Xeon).", "HSE06 band edges of a bulk crystal in our DFT code (8 atoms): 12 s on 16 vCPUs (AMD EPYC).", "r²SCAN+rVV10 relaxation of a slab in our DFT code, 5 runs (60 to 140 atoms): 63 to 1,133 s each on 16 vCPUs (Intel Xeon).", "r²SCAN+rVV10 single point of a slab in our DFT code, 2 runs (140 atoms): 216 to 668 s each on 60 vCPUs (AMD EPYC, Intel Xeon).", "r²SCAN+rVV10 single point of a slab in our DFT code, 3 runs (60 to 80 atoms): 74 to 269 s each on 16 vCPUs (Intel Xeon)."]}